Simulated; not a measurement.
{"formula": "CaCu4Si2", "space_group": "Cmmm", "property": "orbital make-up of the electronic states", "method": {"name": "r²SCAN, with Löwdin's projections of the states", "program": "our DFT code", "known_error": "In our tests on 61 crystals, our DFT code and VASP agreed within 0.05 eV on a centre and 1 point on a share nine times in ten, but another choice of orbitals often changes a share by 10 to 60% of itself, and typically moves a centre by 0.1 eV, or by 0.3 for an early metal's d and 0.7 for a metal's p."}, "notes": ["Our DFT code projects the states on free atoms' orbitals, made orthogonal by Löwdin's method, and our own script averages over energy, so counts and shares are approximate.", "A shell's centre is the mean energy of the middle 80% of its filled states, over all its element's atoms, and its marks are the means around their 10% and 90% points. Its count includes its share of the bonds, so a formally empty shell has one too.", "Energies are from the Fermi level, and states are counted down to −12 eV, or −17 for Si 3p. A shell may have gaps between its marks, so its centre is a mean and needn't be a level. Weight in a distant band can pull a mark far out, and the centre too.", "Densities of states are of both spins, and are converged to about 5%, except beside narrow peaks and in dips. Those at the Fermi level are averaged over about 0.1 eV, so beside a steep edge they take in its tail.", "The rest of the states lies in shells that aren't named, such as most elements' outer s, or in no orbital, as between the atoms. Most metals' empty p shells aren't projected on, so their neighbours' counts and shares take in part of that weight.", "The empty d shell of Ca is projected on for the shares, and not for the counts.", "The d shell of Ca is wide enough to take in part of the neighbours' states, so its weight at the Fermi level can be too high."], "structure": {"cell": {"a": 4.04, "b": 12.61, "c": 4.061}, "sites": [["Ca", "2a", 0, 0, 0], ["Cu", "4i", 0, 0.3114, 0], ["Cu", "4j", 0, 0.1905, 0.5], ["Si", "4j", 0, 0.4038, 0.5]], "relaxed_in": "r²SCAN", "starting_structure": "a guess, made by putting other elements into a known structure and scaling its cell"}, "values": {"filled_shells": {"Cu 3d": {"electrons_per_atom": 9.7, "centre_eV": -3.39, "lower_mark_eV": -4.7, "upper_mark_eV": -2.3}, "Si 3p": {"electrons_per_atom": 3.6, "centre_eV": -3.44, "lower_mark_eV": -6.7, "upper_mark_eV": -0.7}}, "states_at_the_fermi_level_per_eV_per_atom": 0.32, "mean_states_per_eV_per_atom_in_ranges_from_the_fermi_level": {"−1.5 to 0 eV": 0.39, "−0.3 to 0 eV": 0.38, "0 to 0.3 eV": 0.31, "0 to 1.5 eV": 0.25}, "shares_at_the_fermi_level_percent": {"Si 3p": 34, "Cu 3d": 19, "Ca 3d": 15, "the rest": 33}, "states_at_the_fermi_level_per_eV_per_atom_of_its_element": {"Ca 3d": 0.34, "Cu 3d": 0.1, "Si 3p": 0.38}}, "ground_state": {"method": "r²SCAN", "program": "our DFT code", "energy_above_hull_meV_per_atom": 32, "magnetic_order": "none"}, "notes_on_the_results": {"notes": ["Within 1.5 eV of the Fermi level the density of states, per eV and atom and averaged over about 0.1 eV, is highest (0.53) at the lower end of that range. Within 1.5 eV of the Fermi level it is lowest (0.21) at the upper end of that range."]}, "run_times": {"this_property": ["Our DFT code, r²SCAN single point with density of states, 2 runs (7 atoms, 9×9×9 k-mesh, 4,624-point k-mesh for the density of states): 19 to 22 s each on 16 vCPUs (AMD EPYC).", "Of these, the runs added for the analysis of the shells (methods run: r²SCAN) used 5.9 vCPU-minutes.", "Of these, the runs added for the analysis of the Fermi level (methods run: r²SCAN) used 5.1 vCPU-minutes.", "A calculation may also rest on runs that weren't added for it."]}}